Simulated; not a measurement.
{"property": "local vibrational modes of a defect", "host": "4H-SiC", "formula": "SiC", "defect": "Mg on a site of Si", "symbol": "Mg_Si", "charge": "+1", "space_group_of_the_host": "P6_3mc", "series": ["Local modes of an atom on a site of Si in 4H-SiC", "Local modes of Mg_Si in 4H-SiC, by charge", "Local modes of Mg_Si(+1) across hosts"], "method": "Every value is calculated by DFT, and not measured, in the plane-wave PAW program VASP 6.6.1, and is in the meta-GGA r²SCAN unless it's under another method's name. The cell has 96 sites, on the lattice of r²SCAN in our DFT code, with one mean-value k-point, a cutoff of 500 eV and the PAW files C_GW_new, Mg and Si. Its charge has a uniform background, and its forces no correction for that. Each run began with a rough one in PBEsol, from neutral atoms, whose mismatch in charge can set off a BRMIX warning there. The form and spin that it starts from were the lowest at this charge in HSE06, in a search of many sites, shapes and spins in our DFT code, on an earlier build, in which this charge is stable for some Fermi levels. That leaves out states whose carrier spreads into the host's bands. Such a search misses a lower form in about 4% of cases. r²SCAN relaxed that start, and moved the light atom (Mg#1) by ±0.02 Å along three axes. The other force constants began as the perfect supercell's in r²SCAN, with guessed springs for new bonds. Those that a local mode needs were then calculated, by further moves along it, until at least 95% of it lay along calculated moves. That analysis is by our own code. To compare methods, the screened hybrid HSE06 and the GGAs PBEsol and RPBE were each set to relax the defect in that cell, and to move it there along the highest of those modes, up to three (only the highest of a degenerate set), allowing for a small change in their shape. All keep that one lattice. Each method's own would change its values. There is no dispersion term, spin–orbit coupling, temperature or zero-point expansion of the lattice.", "lab_check": "For modes of heavier atoms, r²SCAN passed a check against 45 measured lines in semiconductors, with none in an oxide. It found no mode for one. Its harmonic values of the rest were 2.0% off on average and 9% at worst, and its changes between defects in one host were 8% off, with the right sign in 269 of the 270 that were over 3%. HSE06 was about 2% off, and PBEsol and RPBE 3 to 4% too low. Over both H and heavier atoms, 45 isotope shifts were 4.6% off. Most of the measured lines were read in abstracts, reviews and tables, and no mode in a gap of the host's bands was among them.", "known_error": "In 95 defects in oxides, nitrides and other crystals with wide gaps, a cell of about twice this size changed local modes by 0.5% on average and 2.6% at most, but for one that relaxed otherwise. A 2×2×2 k-mesh changed those of about 120 defects by 0.2% on average and 3% at most. Harder PAW files at 950 eV changed 115 defects' modes by 0.5% on average and 7% at most. Moving every atom changed three defects' by at most 0.2%. A mode near a band's edge can count as local in one cell and not in another, and one can be missed if it's weakly localised, above all in a gap, or if it lies mostly on a displaced neighbour. Under 1,000 cm⁻¹ HSE06's values, which come from its forces, are now and then rough. ", "definitions": "A local mode here lies outside the perfect crystal's phonon bands (over 1% above their top, or in a gap and 2.5% clear of them), and has at least 30% of its kinetic energy on the light atoms and their neighbours. The defect's other atoms may have modes of their own, which are given apart, and only where they were calculated and lie over 2% above the bands. The point group is that of the atoms within about 3 Å of the defect, to 0.05 Å. Modes that it makes degenerate are given as one, at their mean, since the cell's shape and its k-points can split them, and can lower the point group too. Wavenumbers are harmonic unless they're called anharmonic, and are for each element's commonest isotope. Whether a mode shows in infrared absorption or Raman scattering isn't calculated. A light atom's force constants and own wavenumbers are with every other atom held, along its three principal axes, and aren't lines of a spectrum. Its quartiles are those of the wavenumbers among which its kinetic energy along that axis is shared once all atoms move. Inside the host's bands these are rough, since they rest mostly on the perfect crystal's force constants, and are no sharp lines. A small v is a vacancy.", "structure_in_r²SCAN": {"shape": "One Mg lies on a 4-fold site of Si, with 4 C at 2.10 to 2.15 Å.", "point_group": "C3v", "atoms_Å": {"Mg#1": "0.000 0.000 0.000", "C#2": "0.005 2.003 -0.646", "C#3": "-1.733 -1.008 -0.645", "C#4": "1.740 -1.006 -0.648", "C#5": "-0.002 -0.001 2.145"}, "largest_force_left_eV/Å": 0.005}, "electrons_in_r²SCAN": {"net_spin_μB": 3, "moments_in_the_atoms'_spheres_μB": {"Mg#1": 0.08, "C#2": 0.27, "C#3": 0.28, "C#4": 0.3, "C#5": 0.29}, "least_gap_within_one_spin_at_the_k_point_eV": 0.52, "energies_of_other_net_spins_above_it_unrelaxed_eV": {"1 μB": 0.14, "5 μB": 3.18}}, "top_of_the_host's_phonon_bands_in_r²SCAN": "956 cm⁻¹, from the force constants of a perfect cell of 160 sites. Those lack the long-range field of the longest longitudinal optical waves, which may lie higher, or in a gap. Without that field a gap among the optical bands can also close, and a mode in it then isn't listed.", "local_modes": [{"r²SCAN_wavenumber_cm⁻¹": 662, "degeneracy": 2, "split_in_this_cell_into_cm⁻¹": [665, 658], "lies": "in the gap between the host's phonon bands, from 627 to 740 cm⁻¹", "motion": "It's mostly a motion of other atoms, with under a tenth of its kinetic energy on Mg#1.", "shares_of_its_kinetic_energy": {"C#3": 0.27, "C#2": 0.26, "C#4": 0.07, "Mg#1": 0.05, "C#5": 0.02}, "isotopes_in_r²SCAN": [{"change": "²⁶Mg in place of ²⁴Mg at Mg#1", "wavenumber_cm⁻¹": 660, "shift_cm⁻¹": -1.3}], "by_method_cm⁻¹": {"r²SCAN": 665, "HSE06": 662, "PBEsol": 651, "RPBE": 658}, "methods'_range_as_%_of_their_mean": 2.1}, {"r²SCAN_wavenumber_cm⁻¹": 652, "degeneracy": "unclear, as this cell splits it from a partner, or mixes it with another mode, or its partner was missed", "lies": "in the gap between the host's phonon bands, from 627 to 740 cm⁻¹", "motion": "It's mostly a motion of other atoms, with under a tenth of its kinetic energy on Mg#1.", "shares_of_its_kinetic_energy": {"C#4": 0.39, "C#5": 0.18, "C#2": 0.02}, "moves_for_a_longest_of_1": {"Mg#1": "-0.13 0.07 -0.02", "C#2": "0.01 0.21 -0.08", "C#3": "-0.15 -0.09 -0.07", "C#4": "0.81 -0.47 -0.35", "C#5": "-0.01 0.00 0.68"}, "changes_of_bonds_with_those_moves": {"Mg#1–C#2": 0.16, "Mg#1–C#3": 0.11, "Mg#1–C#4": 1.13, "Mg#1–C#5": 0.7}, "isotopes_in_r²SCAN": [{"change": "¹³C in place of ¹²C at C#4", "no_value": "It then mixes with other modes, or no longer counts as local."}], "by_method_cm⁻¹": {"r²SCAN": 652, "HSE06": 649, "PBEsol": 638, "RPBE": 644}, "methods'_range_as_%_of_their_mean": 2.3}, {"r²SCAN_wavenumber_cm⁻¹": 647, "degeneracy": 1, "lies": "in the gap between the host's phonon bands, from 627 to 740 cm⁻¹", "motion": "It's mostly a motion of other atoms, with under a tenth of its kinetic energy on Mg#1.", "shares_of_its_kinetic_energy": {"C#5": 0.33, "C#4": 0.08, "C#3": 0.05, "C#2": 0.04, "Mg#1": 0.03}, "moves_for_a_longest_of_1": {"Mg#1": "0.02 -0.02 -0.21", "C#2": "0.00 -0.33 0.11", "C#3": "0.32 0.18 0.14", "C#4": "-0.40 0.23 0.17", "C#5": "-0.01 -0.01 1.00"}, "changes_of_bonds_with_those_moves": {"Mg#1–C#2": -0.4, "Mg#1–C#3": -0.45, "Mg#1–C#4": -0.58, "Mg#1–C#5": 1.21}, "isotopes_in_r²SCAN": [{"change": "²⁶Mg in place of ²⁴Mg at Mg#1", "wavenumber_cm⁻¹": 646, "shift_cm⁻¹": -0.7}, {"change": "¹³C in place of ¹²C at C#5", "no_value": "It then mixes with other modes, or no longer counts as local."}], "by_method_cm⁻¹": {"r²SCAN": 647, "HSE06": 645, "PBEsol": 633, "RPBE": 639}, "methods'_range_as_%_of_their_mean": 2.1}], "light_atoms_in_r²SCAN": [{"atom": "Mg#1", "neighbours_Å": {"C#2": 2.105, "C#3": 2.106, "C#4": 2.112, "C#5": 2.145}, "principal_axes": [{"axis": "-0.47 -0.88 0.01", "force_constant_eV/Å²": 10.7, "own_wavenumber_cm⁻¹": 348, "quartiles_cm⁻¹": [230, 280, 360]}, {"axis": "-0.88 0.47 -0.02", "force_constant_eV/Å²": 10.4, "own_wavenumber_cm⁻¹": 344, "quartiles_cm⁻¹": [230, 280, 360]}, {"axis": "-0.01 0.02 1.00", "force_constant_eV/Å²": 8.2, "own_wavenumber_cm⁻¹": 305, "quartiles_cm⁻¹": [210, 210, 320]}]}], "bonds_by_method_Å": {"mean from Mg#1 to C#2, C#3, C#4 and C#5": {"r²SCAN": 2.117, "HSE06": 2.124, "PBEsol": 2.115, "RPBE": 2.115}}, "host_crystal": {"primitive_cell_Å": ["3.0779 0.0000 0.0000", "-1.5390 2.6655 0.0000", "0.0000 0.0000 10.0772"], "supercell_matrices": {"96 sites": [[4, 2, 0], [-2, 2, 0], [1, 2, 1]]}}, "run_times": ["r²SCAN relaxation, force constants and local modes, in VASP, in the small cell (96 atoms): 6,595 s on 16 vCPUs (Intel Xeon).", "HSE06 relaxation and displacements, in VASP, in the small cell (96 atoms): 3,269 s on 32 vCPUs (AMD EPYC).", "PBEsol relaxation and displacements, in VASP, in the small cell (96 atoms): 707 s on 16 vCPUs (AMD EPYC).", "RPBE relaxation and displacements, in VASP, in the small cell (96 atoms): 399 s on 16 vCPUs (Intel Xeon).", "r²SCAN single point at another spin, in VASP, in the small cell, 2 runs (96 atoms): 115 to 150 s each on 16 vCPUs (AMD EPYC, Intel Xeon)."]}